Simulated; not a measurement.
{"formula": "KSc(SeO3)2", "space_group": "P6_3mc", "property": "orbital make-up of the electronic states", "method": {"name": "r²SCAN, with Löwdin's projections of the states", "program": "our DFT code", "known_error": "In our tests on 61 crystals, our DFT code and VASP agreed within 0.05 eV on a centre and 1 point on a share nine times in ten, but another choice of orbitals often changes a share by 10 to 60% of itself, and typically moves a centre by 0.1 eV, or by 0.3 for an early metal's d and 0.7 for a metal's p."}, "notes": ["Our DFT code projects the states on free atoms' orbitals, made orthogonal by Löwdin's method, and our own script averages over energy, so counts and shares are approximate.", "A shell's centre is the mean energy of the middle 80% of its filled states, over all its element's atoms, and its marks are the means around their 10% and 90% points. Its count includes its share of the bonds, so a formally empty shell has one too.", "What a shell has below the lowest energy that is counted, as in the 2s bands of N, O and F, is left out, so its count can be short.", "Energies are from the valence-band top, and states are counted down to −12 eV, or −17 for K 3p. A shell may have gaps between its marks, so its centre is a mean and needn't be a level. Weight in a distant band can pull a mark far out, and the centre too.", "The shares of the highest filled and the lowest empty state are means over any states that are degenerate with them. Those within 0.3 eV can differ, since a flatter band nearby can outweigh that state.", "The rest of the states lies in shells that aren't named, such as most elements' outer s, or in no orbital, as between the atoms. Most metals' empty p shells aren't projected on, so their neighbours' counts and shares take in part of that weight.", "The d shell of Sc is wide enough to take in part of the neighbours' states, so its weight in the filled states can be too high.", "These states are calculated without spin–orbit coupling, which would split Se 4p.", "The remaining notes are on the crystal's structure and ground state.", "The gap in r²SCAN is typically 20 to 30% too narrow, by our tests."], "structure": {"cell": {"a": 5.602, "c": 11.695}, "sites": [["K", "2b", "1/3", "2/3", 0], ["Sc", "2b", "1/3", "2/3", 0.3113], ["Se", "2a", 0, 0, 0.349], ["Se", "2b", "1/3", "2/3", 0.6467], ["O", "6c", 0.1561, 0.8439, 0.4167], ["O", "6c", 0.4908, 0.5092, 0.7095]], "relaxed_in": "r²SCAN", "starting_structure": "a guess, made by putting other elements into another crystal's structure, and relaxing or resizing it with learned potentials"}, "values": {"filled_shells": {"K 3p": {"electrons_per_atom": 6.0, "centre_eV": -11.58, "lower_mark_eV": -11.6, "upper_mark_eV": -11.5}, "Sc 3d": {"electrons_per_atom": 1.2, "centre_eV": -3.22, "lower_mark_eV": -7.0, "upper_mark_eV": -1.1}, "Se 4p": {"electrons_per_atom": 2.1, "centre_eV": -4.73, "lower_mark_eV": -5.9, "upper_mark_eV": -1.0}, "O 2p": {"electrons_per_atom": 4.9, "centre_eV": -2.49, "lower_mark_eV": -5.9, "upper_mark_eV": -0.6}}, "shares_within_0.3_eV_of_the_valence_band_top_percent": {"O 2p": 69, "Se 4p": 14, "Sc 3d": 2, "the rest": 16}, "shares_within_0.3_eV_of_the_conduction_band_bottom_percent": {"Sc 3d": 65, "Se 4p": 17, "O 2p": 7, "the rest": 11}, "shares_of_the_highest_filled_state_percent": {"O 2p": 69, "Se 4p": 13, "the rest": 18}, "shares_of_the_lowest_empty_state_percent": {"Sc 3d": 74, "Se 4p": 8, "O 2p": 7, "the rest": 12}}, "ground_state": {"method": "r²SCAN", "program": "our DFT code", "energy_above_hull_meV_per_atom": 0, "magnetic_order": "none"}, "notes_on_the_results": {"notes": ["The highest energy at which K 3p holds most of the states is −11.52 eV, and the next band begins 0.70 eV above that."]}, "run_times": {"this_property": ["Our DFT code, r²SCAN single point with density of states (20 atoms, 75 k-points, 720-point k-mesh for the density of states): 51 s on 16 vCPUs (Intel Xeon)."]}}